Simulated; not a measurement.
{"title": "Ga (adatom) + In (top layer) → Ga (top layer) + In (adatom), on InAs(110)", "sort": "incorporation of an adatom", "process": "epitaxy on InAs from the vapour, or its doping, pretreatment or contamination", "equation": "Ga (adatom) + In (top layer) → Ga (top layer) + In (adatom)", "surface": "InAs(110): unreconstructed, and the face of cleavage rather than the usual one of growth. It is clean.", "series": [{"series": "incorporation of an adatom, as the crystal changes (dopant: Ga; its sublattice: cation sites; face: (110); cover: none)", "what_changes": "the crystal", "here": "InAs"}, {"series": "incorporation of an adatom, as the dopant changes (its sublattice: cation sites; crystal: InAs; face: (110); cover: none)", "what_changes": "the dopant", "here": "Ga"}], "method": {"slab": "The slab has 5 atomic layers, and was built at the bulk's r²SCAN+rVV10 lattice constants. Its lowest layer is held, as is the underside's ending of H. The top's reconstruction and cover were chosen, and weren't tested against others. For this record DFT relaxed all but the 24 held atoms of the slab's 73 (GaIn₃₀As₃₀H₁₂), in a periodic cell of 12.90 by 12.17 Å at 90° (1.57 nm²) that is 25 Å high.", "dft": "Plane-wave PAW DFT in our DFT code, with a cutoff of 510 eV (around which the plane waves fade out), a 2×2 mesh of k-points shifted from Γ by 0.5 and 0.5 of a step, Gaussian smearing of 0.02 eV and a dipole correction. Structures were converged on r²SCAN+rVV10's own forces, to 0.03 eV/Å unless a doubt says otherwise, by our optimiser, in which a learned potential only chooses the next point. Each energy is then a single point with a search for lower electronic states, magnetic ones included. The values in HSE06-D3(BJ), rev-vdW-DF2 and RPBE are such single points on r²SCAN+rVV10's structures, and not those methods' own minima or saddles. RPBE has no dispersion term, so can put a state that dispersion binds, as it does a large adsorbed molecule, far too high.", "search": "Where a state's sites or forms were searched, that was done with the potential PET-MAD (PET-MAD-S 1.6, learned from r²SCAN without spin), with D3(BJ) added. DFT relaxed the lowest few, and its lowest is given, passing over any that were seen to have split or swapped atoms. A lower form may exist."}, "known_errors": ["This sort of energy hasn't been checked against measurements.", "On our structures, mostly of non-metals, VASP's single points repeated 133 of r²SCAN+rVV10's barriers to 0.008 eV on average (1% of their mean size), and 159 reaction energies to 0.012 eV (1%). A finer k-mesh moved such values by under 0.01 eV on average (under 1%), and by 0.17 eV at most.", "Energies are electronic ones, extrapolated to no smearing, with no zero-point, thermal or entropy terms and no spin–orbit coupling. They hold for this slab and coverage, and the slab's size wasn't varied for this case."], "values": [{"quantity": "incorporation energy", "definition": "The change in energy as an adatom of Ga and one In atom of the top layer swap roles, which is negative where that is favoured. Each adatom is in the lowest place that was found near the site, other than those in which it enters the lattice, which can be lower. No path between the two was calculated.", "eV": {"r²SCAN+rVV10": -0.44, "HSE06-D3(BJ)": -0.4, "rev-vdW-DF2": -0.4, "RPBE": -0.49}, "agreement": "The slab's 3 methods with dispersion agree on the sign, and span 0.04 eV, or 9% of r²SCAN+rVV10's value. RPBE, without dispersion, has the same sign as r²SCAN+rVV10."}], "states": {"about": "All of these are r²SCAN+rVV10's, unless a key names another method. An atom's number is its place in the cell, and a bonded neighbour is any atom within about 1.3 times the sum of the covalent radii, which at a saddle can be a mere contact. Atoms' moments are Hirshfeld's. A slab's gap and edges are those of the whole thin slab at its k-points, surface states and underside included, so they aren't the material's own. Those points omit Γ, so they can overstate even the slab's gap, and serve only to compare states. The dipole is the whole cell's, and is positive where its positive end is on top.", "each": [{"state": "Ga as an adatom", "formula": "GaIn₃₀As₃₀H₁₂", "forms_relaxed_by_dft": 3, "bonded_neighbours_Å": {"Ga73": "As11 2.80, As10 2.81, In8 2.82", "In8": "As4 2.65, As5 2.65, As20 2.71, Ga73 2.82"}, "bader_charges_e": {"Ga73": 0.35, "In8": 0.6}, "moments_muB": {"cell": 1.0, "In8": 0.18, "Ga73": 0.18}, "gap_eV": {"r²SCAN+rVV10": 0.4, "HSE06-D3(BJ)": 0.55}, "band_edges_from_the_vacuum_eV": {"r²SCAN+rVV10": {"highest_filled": -4.21, "lowest_empty": -3.81}, "HSE06-D3(BJ)": {"highest_filled": -4.19, "lowest_empty": -3.64}}, "dipole_e_Å": 0.23, "positions_Å": "As4 2.16 4.27 16.33; As5 6.45 4.27 16.33; In8 4.30 5.79 15.97; As10 2.25 10.28 16.22; As11 6.35 10.29 16.22; As20 4.30 7.44 13.83; Ga73 4.31 8.47 16.83"}, {"state": "Ga in the top layer, and the In atom that it displaced as an adatom nearby", "formula": "GaIn₃₀As₃₀H₁₂", "forms_relaxed_by_dft": 4, "bonded_neighbours_Å": {"In73": "As4 3.01, As5 3.04, In2 3.07", "Ga8": "As20 2.40, As5 2.43, As4 2.43"}, "bader_charges_e": {"In73": 0.41, "Ga8": 0.67}, "moments_muB": {"cell": 1.0, "In73": 0.31, "In2": 0.22}, "gap_eV": {"r²SCAN+rVV10": 0.56, "HSE06-D3(BJ)": 0.72}, "band_edges_from_the_vacuum_eV": {"r²SCAN+rVV10": {"highest_filled": -4.27, "lowest_empty": -3.71}, "HSE06-D3(BJ)": {"highest_filled": -4.26, "lowest_empty": -3.55}}, "dipole_e_Å": 0.26, "positions_Å": "In2 4.30 -0.20 16.00; As4 2.35 4.39 16.10; As5 6.24 4.38 16.11; Ga8 4.30 5.64 15.36; As20 4.30 7.51 13.87; In73 4.26 2.50 17.45"}]}, "run_times": ["relaxations with the learned potential PET-MAD and D3(BJ), 2 runs (73 atoms): 54 to 133 s each on 8 vCPUs (AMD EPYC, Intel Xeon).", "r²SCAN+rVV10 relaxation in our DFT code, with the learned potential PET-MAD choosing the steps, 7 runs (73 atoms): 341 to 1,270 s each on 16 vCPUs (AMD EPYC, Intel Xeon).", "r²SCAN+rVV10 single point in our DFT code, with a search for lower electronic states, 7 runs (73 atoms): 157 to 338 s each on 16 vCPUs (AMD EPYC).", "rev-vdW-DF2 single point in our DFT code, with a search for lower electronic states, 2 runs (73 atoms): 345 to 467 s each on 16 vCPUs (Intel Xeon, Intel Xeon Platinum 8488C).", "RPBE single point in our DFT code, with a search for lower electronic states, 2 runs (73 atoms): 116 to 200 s each on 16 vCPUs (AMD EPYC, AMD EPYC 9755).", "HSE06-D3(BJ) single point in our DFT code, with a search for lower electronic states, 2 runs (73 atoms): 24 to 25 s each on one H100."]}